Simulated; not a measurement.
{"formula": "FrKAu2", "space_group": "Amm2", "property": "orbital make-up of the electronic states", "method": {"name": "r²SCAN, with Löwdin's projections of the states", "program": "our DFT code", "known_error": "In our tests on 61 crystals, our DFT code and VASP agreed within 0.05 eV on a centre and 1 point on a share nine times in ten, but another choice of orbitals often changes a share by 10 to 60% of itself, and typically moves a centre by 0.1 eV, or by 0.3 for an early metal's d and 0.7 for a metal's p."}, "notes": ["Our DFT code projects the states on free atoms' orbitals, made orthogonal by Löwdin's method, and our own script averages over energy, so counts and shares are approximate.", "A shell's centre is the mean energy of the middle 80% of its filled states, over all its element's atoms, and its marks are the means around their 10% and 90% points. Its count includes its share of the bonds, so a formally empty shell has one too.", "Energies are from the valence-band top, and states are counted down to −12 eV, or −17 for K 3p. A shell may have gaps between its marks, so its centre is a mean and needn't be a level. Weight in a distant band can pull a mark far out, and the centre too.", "The shares of the highest filled and the lowest empty state are means over any states that are degenerate with them. Those within 0.3 eV can differ, since a flatter band nearby can outweigh that state.", "These states are calculated without spin–orbit coupling, which would split Au 5d.", "The remaining notes are on the crystal's structure and ground state.", "Nearly all the compounds of Fr from which the hull is built are copies of like elements' compounds, so a missing competing phase is likelier than usual.", "In an intermetallic compound, boride, carbide or silicide of a transition metal, the gap in r²SCAN can be too wide as well as too narrow.", "With spin–orbit coupling a gap in r²SCAN is usually too narrow, so it needn't be nearer the real one than the gap without."], "caution": "Some of these results are doubtful; see the notes after them.", "structure": {"cell": {"a": 4.892, "b": 4.809, "c": 12.781}, "sites": [["Fr", "2a", 0, 0, 0], ["K", "2b", 0.5, 0, 0.2791], ["Au", "2a", 0, 0, 0.7152], ["Au", "2b", 0.5, 0, 0.5959]], "relaxed_in": "r²SCAN", "starting_structure": "a guess, made by putting other elements into another crystal's structure, with its cell estimated from like compounds, by learned potentials and a fit to DFT's volumes"}, "values": {"filled_shells": {"K 3p": {"electrons_per_atom": 6.0, "centre_eV": -15.09, "lower_mark_eV": -15.1, "upper_mark_eV": -15.0}, "Au 5d": {"electrons_per_atom": 9.9, "centre_eV": -3.3, "lower_mark_eV": -4.2, "upper_mark_eV": -2.5}}, "shares_within_0.3_eV_of_the_valence_band_top_percent": {"Au 5d": 4, "the rest": 96}, "shares_within_0.3_eV_of_the_conduction_band_bottom_percent": {"Au 5d": 2, "the rest": 98}, "shares_of_the_highest_filled_state_percent": {"Au 5d": 4, "the rest": 96}, "shares_of_the_lowest_empty_state_percent": {"Au 5d": 1, "the rest": 99}}, "ground_state": {"method": "r²SCAN", "program": "our DFT code", "energy_above_hull_meV_per_atom": 31, "magnetic_order": "none"}, "notes_on_the_results": {"notes": ["The highest energy at which K 3p holds most of the states is −14.99 eV, and the next band begins 6.20 eV above that.", "The rest of the states lies in shells that aren't named, such as most elements' outer s, or in no orbital, as between the atoms. At the valence-band top and conduction-band bottom it is so large that the named shells are a poor description. Most metals' empty p shells aren't projected on, so their neighbours' counts and shares take in part of that weight."]}, "run_times": {"this_property": ["Our DFT code, r²SCAN single point with density of states (4 atoms, 294 k-points, 12×12×12 k-mesh for the density of states): 32 s on 16 vCPUs (Intel Xeon)."]}}